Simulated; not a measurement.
{"material": "Fm-3m Mg₂Si(111) on Pmn2₁ Cu₂MgSiSe₄(010)", "family": "junctions of semiconductors and insulators", "design": {"substrate": "Cu2MgSiSe4", "film": "Mg2Si", "fit": 1}, "method": "One abrupt interface between two stoichiometric slabs in vacuum, at 0 K, with the film strained to the substrate. Indices are on the axes of each space group's standard setting. Each crystal was relaxed beforehand in r²SCAN+rVV10 in VASP. The learned potential PET-MAD ranked its faces and endings, and with D3 chose the arrangement, and but for magnetic metals and some other magnets set the film's thinning and inner displacements and each slab's far face, which DFT holds as they are. r²SCAN+rVV10 in our DFT code (PAW, 480 eV, dipole correction) relaxed up to 6 Å on each side of the interface, and the same atoms of each slab alone, for up to three pairs of endings. The values are those of the pair with the highest work of separation less the cost of its two cuts, which is the potential's less what the bare slabs gain in DFT. Band edges are those of the unstrained bulk crystals in HSE06, plus any spin–orbit shift from r²SCAN in VASP, lined up by the atoms' potentials in each slab's middle, and followed to the interface along any field there.", "check_against_measurements": {"summary": "The valence offsets were compared with published measurements on 103 pairs, whatever face was measured, and the conduction offsets on 40, many of them derived from measured gaps. They were 0.91 and 0.93 eV off (root mean square). Half of the valence offsets were within 0.38 eV, but 19 missed by over 1 eV, and the worst by 3.9 eV. Sorted afterwards, those with a face that is said to be made neutral by a partly filled plane, or with a warning of a field, did no better than predicting no change, and those with a gap of over 6 eV were about 1.2 eV off. The work and the dipole are unchecked. About a fifth of the library was added after this comparison: most of its magnets, ordered alloys and semimetals, every crystal of over 24 atoms, and those with Pr, Nd or a noble gas.", "properties": {"valence offset": {"bar": "missed, with a mean error in a change of 0.92 eV, against a bar of 0.35 and 1.76 for predicting no change", "least_change_taken_as_resolved": "0.95 eV"}, "conduction offset": {"bar": "missed, with a mean error in a change of 0.70 eV, against a bar of 0.35 and 1.42 for predicting no change", "least_change_taken_as_resolved": "0.95 eV"}}}, "known_limit": "Our DFT code often warns that a k-mesh, which is shifted off Γ, lacks the crystal's symmetry. For 107 bulk crystals with that warning, the HSE06 gaps were within 0.1 eV of VASP's. Its effect on the slabs is untested.", "warnings": ["Nothing tests how far the two crystals would react in time, or whether this interface could be grown. Other faces, endings or oxygen contents can give very different values."], "caution": "Some of these results are doubtful; see the notes after them.", "substrate": {"formula": "Cu2MgSiSe4", "space_group": "Pmn2_1", "lattice_lengths_A": [7.916, 6.763, 6.495], "face": "(010)", "cells_in_the_ending": 1, "outer_planes_before_relaxing": "Cu₂Se₂, MgSiSe at 1.1 Å, Se at 1.3 Å", "on_the_relaxed_bare_face": "each element's outermost atom lies at a depth of 0.0 Å for Se, 0.8 Å for Cu, 1.1 Å for Si and 1.3 Å for Mg", "hse06_gap_eV": 2.12, "r2scan_rvv10_gap_without_spin_orbit_coupling_eV": 1.35, "spin_orbit_coupling_included": true, "bare_ionisation_energy_eV": 5.67, "bare_electron_affinity_eV": 3.55}, "film": {"formula": "Mg2Si", "space_group": "Fm-3m", "lattice_lengths_A": [6.322, 6.322, 6.322], "face": "(111)", "cells_in_the_ending": 1, "outer_planes_before_relaxing": "Mg, Si at 0.9 Å, Mg at 1.8 Å", "on_the_relaxed_bare_face": "each element's outermost atom lies at a depth of 0.0 Å for Mg and 0.7 Å for Si", "note": "The lattice lengths are the unstrained crystal's, and the bare levels the strained film's.", "hse06_gap_eV": 0.54, "r2scan_rvv10_gap_without_spin_orbit_coupling_eV": 0.4, "spin_orbit_coupling_included": false, "bare_ionisation_energy_eV": 3.38, "bare_electron_affinity_eV": 2.84}, "fit": "6 cells of Mg₂Si(111) on 2 of Cu₂MgSiSe₄(010), with [1-21] along [100], in 102.8 Å² and 254 atoms; the film is strained by +2.2% and −3.1% in the plane and +0.4% along its normal", "values": {"valence_offset_eV": 1.06, "conduction_offset_eV": -0.52, "work_of_separation_J_per_m2": 0.75, "shortest_distance_across_A": 2.21, "interface_dipole_eV": -1.22, "alignment": "straddling (type I), with the lower conduction edge in Mg₂Si and the higher valence edge in Mg₂Si"}, "standard_errors": {}, "definitions": {"valence_offset_eV": "The film's valence edge less the substrate's.", "conduction_offset_eV": "The film's conduction edge less the substrate's.", "work_of_separation_J_per_m2": "The energy to part the interface into two relaxed slabs, with the film still strained.", "shortest_distance_across_A": "The shortest distance between an atom of the substrate and one of the film.", "interface_dipole_eV": "How far joining raises the film's levels against the substrate's, from where a common vacuum level puts them."}, "search": ["the learned potential PET-MAD, with D3's dispersion, relaxed 32 placings, and has a work of separation of 0.88 J/m² for this one", "Cu₂MgSiSe₄ ends, before relaxing and in one cell of its face, in Cu₂Se₂, MgSiSe at 1.1 Å, Se at 1.3 Å", "Mg₂Si ends, before relaxing and in one cell of its face, in Mg, Si at 0.9 Å, Mg at 1.8 Å"], "other_endings": [], "bonding": "shortest distance across 2.21 Å (Si–Cu, the film's atom first); contacts within 1.17 times their covalent radii and 0.7 Å of both atoms' shortest: Si–Cu 3.9 per nm² at 2.21–2.51 Å, Mg–Cu 6.8 per nm² at 2.42–2.88 Å, Mg–Se 4.9 per nm² at 2.59–3.05 Å", "structure": {"cell_A": [[0.0, 7.916, 0.0], [-12.99, 0.0, 0.0], [0.0, 0.0, 64.0]], "symbols": "Se Se Cu Cu Se Si Mg Se Se Mg Si Se Cu Cu Se Se Se Se Cu Cu Se Si Mg Se Se Mg Si Se Cu Cu Se Se Se Se Cu Cu Se Si Mg Se Se Mg Si Se Cu Cu Se Se Se Se Cu Cu Se Si Mg Se Se Mg Si Se Cu Cu Se Se Se Se Cu Cu Se Si Mg Se Se Mg Si Se Cu Cu Se Se Se Se Cu Cu Se Si Mg Se Se Mg Si Se Cu Cu Se Se Se Se Cu Cu Se Si Mg Se Se Mg Si Se Cu Cu Se Se Se Se Cu Cu Se Si Mg Se Se Mg Si Se Cu Cu Se Se Mg Si Mg Mg Si Mg Mg Si Mg Mg Si Mg Mg Si Mg Mg Si Mg Mg Si Mg Mg Si Mg Mg Si Mg Mg Si Mg Mg Si Mg Mg Si Mg Mg Si Mg Mg Si Mg Mg Si Mg Mg Si Mg Mg Si Mg Mg Si Mg Mg Si Mg Mg Si Mg Mg Si Mg Mg Si Mg Mg Si Mg Mg Si Mg Mg Si Mg Mg Si Mg Mg Si Mg Mg Si Mg Mg Si Mg Mg Si Mg Mg Si Mg Mg Si Mg Mg Si Mg Mg Si Mg Mg Si Mg Mg Si Mg Mg Si Mg Mg Si Mg Mg Si Mg Mg Si Mg Mg Si Mg Mg Si Mg", "substrate_atoms": 128, "positions_from_the_learned_potential_A": [[-5.74, 1.83, 6.65], [-5.74, 6.09, 6.65], [-3.58, 1.98, 7.46], [-3.58, 5.93, 7.47], [-2.29, 7.91, 7.61], [-6.47, 0.0, 7.81], [-6.34, 3.96, 7.98], [-2.48, 3.96, 8.09], [-5.78, 0.0, 10.01], [-3.19, 7.92, 10.04], [-3.2, 3.96, 10.26], [-5.49, 3.96, 10.4], [-0.0, 1.95, 11.21], [-0.0, 5.96, 11.21], [-2.39, 2.12, 11.35], [-2.39, 5.8, 11.35], [-5.64, 1.84, 13.48], [-5.64, 6.08, 13.48], [-3.25, 2.0, 13.62], [-3.25, 5.91, 13.62], [-2.24, 0.0, 14.47], [-6.44, 0.0, 14.6], [-6.42, 3.96, 14.75], [-2.5, 3.96, 14.81], [-5.75, 0.0, 16.78], [-3.17, 0.0, 16.84], [-3.19, 3.96, 16.99], [-5.48, 3.96, 17.12], [-0.0, 1.95, 17.97], [-0.0, 5.96, 17.97], [-2.39, 2.12, 18.11], [-2.39, 5.8, 18.11], [-5.64, 1.84, 20.24], [-5.64, 6.08, 20.24], [-3.25, 2.0, 20.38], [-3.25, 5.91, 20.38], [-2.24, 0.0, 21.23], [-6.44, 0.0, 21.36], [-6.42, 3.96, 21.52], [-2.5, 3.96, 21.57], [-5.75, 0.0, 23.55], [-3.17, 0.0, 23.6], [-3.19, 3.96, 23.76], [-5.48, 3.96, 23.89], [-0.0, 1.95, 24.74], [-0.0, 5.96, 24.74], [-2.39, 2.12, 24.87], [-2.39, 5.8, 24.87], [-5.67, 1.81, 27.06], [-5.69, 6.05, 27.07], [-3.3, 2.02, 27.12], [-3.31, 5.94, 27.11], [-2.24, 0.02, 27.9], [-6.44, 7.89, 28.22], [-6.46, 3.93, 28.34], [-2.54, 3.99, 28.23], [-5.84, 7.85, 30.44], [-3.32, 7.87, 30.2], [-3.16, 3.97, 30.41], [-5.41, 3.66, 30.72], [-12.79, 2.14, 30.81], [-12.72, 0.26, 32.46], [-2.16, 2.06, 31.24], [-2.34, 5.83, 31.45], [-12.24, 1.83, 6.65], [-12.24, 6.09, 6.65], [-10.07, 1.98, 7.46], [-10.07, 5.93, 7.47], [-8.79, 7.91, 7.61], [-12.96, 0.0, 7.81], [-12.84, 3.96, 7.98], [-8.97, 3.96, 8.09], [-12.28, 0.0, 10.01], [-9.69, 7.92, 10.04], [-9.69, 3.96, 10.26], [-11.98, 3.96, 10.4], [-6.5, 1.95, 11.21], [-6.5, 5.96, 11.21], [-8.88, 2.12, 11.35], [-8.88, 5.8, 11.35], [-12.13, 1.84, 13.48], [-12.13, 6.08, 13.48], [-9.75, 2.0, 13.62], [-9.75, 5.91, 13.62], [-8.73, 0.0, 14.47], [-12.93, 0.0, 14.6], [-12.91, 3.96, 14.75], [-9.0, 3.96, 14.81], [-12.25, 0.0, 16.78], [-9.66, 0.0, 16.84], [-9.69, 3.96, 16.99], [-11.98, 3.96, 17.12], [-6.5, 1.95, 17.97], [-6.5, 5.96, 17.97], [-8.88, 2.12, 18.11], [-8.88, 5.8, 18.11], [-12.13, 1.84, 20.24], [-12.13, 6.08, 20.24], [-9.75, 2.0, 20.38], [-9.75, 5.91, 20.38], [-8.73, 0.0, 21.23], [-12.93, 0.0, 21.36], [-12.91, 3.96, 21.52], [-9.0, 3.96, 21.57], [-12.25, 0.0, 23.55], [-9.66, 0.0, 23.6], [-9.69, 3.96, 23.76], [-11.98, 3.96, 23.89], [-6.5, 1.95, 24.74], [-6.5, 5.96, 24.74], [-8.88, 2.12, 24.87], [-8.88, 5.8, 24.87], [-12.17, 1.9, 27.03], [-12.14, 6.09, 27.01], [-9.8, 1.95, 27.1], [-9.75, 5.88, 27.13], [-8.71, 7.89, 27.9], [-12.96, 0.02, 28.07], [-12.95, 4.02, 28.36], [-9.06, 3.9, 28.27], [-12.05, 7.88, 30.23], [-9.46, 0.11, 30.28], [-9.7, 4.01, 30.45], [-11.96, 4.3, 30.79], [-6.32, 5.25, 32.3], [-6.19, 7.51, 33.39], [-8.9, 2.22, 31.64], [-8.58, 5.81, 31.26], [-12.74, 3.15, 57.35], [-12.74, 0.52, 56.66], [-1.91, 1.83, 55.66], [-12.74, 0.48, 53.89], [-1.91, 1.81, 52.95], [-12.74, 3.14, 52.04], [-1.91, 1.8, 50.22], [-12.74, 3.13, 49.3], [-12.74, 0.5, 48.38], [-12.74, 3.12, 46.55], [-12.74, 0.49, 45.63], [-1.91, 1.82, 44.71], [-12.74, 0.48, 42.89], [-1.91, 1.81, 41.96], [-12.74, 3.14, 41.04], [-1.91, 1.8, 39.22], [-12.73, 3.11, 38.35], [-12.74, 0.49, 37.39], [-12.73, 3.15, 35.61], [-12.75, 0.47, 34.65], [-1.98, 1.87, 33.82], [-4.08, 3.15, 57.35], [-4.08, 0.52, 56.66], [-6.24, 1.83, 55.66], [-4.08, 0.48, 53.89], [-6.24, 1.81, 52.95], [-4.08, 3.14, 52.04], [-6.24, 1.8, 50.22], [-4.08, 3.13, 49.3], [-4.08, 0.5, 48.38], [-4.08, 3.12, 46.55], [-4.08, 0.49, 45.63], [-6.24, 1.82, 44.71], [-4.08, 0.48, 42.89], [-6.24, 1.81, 41.96], [-4.08, 3.14, 41.04], [-6.24, 1.8, 39.22], [-4.1, 3.13, 38.3], [-4.08, 0.53, 37.33], [-4.14, 3.12, 35.5], [-4.22, 0.5, 34.53], [-6.32, 2.21, 33.14], [-1.91, 7.1, 57.35], [-1.91, 4.48, 56.66], [-4.08, 5.79, 55.66], [-1.91, 4.44, 53.89], [-4.08, 5.77, 52.95], [-1.91, 7.1, 52.04], [-4.08, 5.76, 50.22], [-1.91, 7.09, 49.3], [-1.91, 4.46, 48.38], [-1.91, 7.08, 46.55], [-1.91, 4.45, 45.63], [-4.08, 5.78, 44.71], [-1.91, 4.44, 42.89], [-4.08, 5.77, 41.96], [-1.91, 7.1, 41.04], [-4.08, 5.76, 39.22], [-1.92, 7.11, 38.3], [-1.92, 4.44, 37.39], [-1.96, 7.01, 35.51], [-1.91, 4.41, 34.77], [-3.93, 5.79, 33.59], [-8.41, 3.15, 57.35], [-8.41, 0.52, 56.66], [-10.57, 1.83, 55.66], [-8.41, 0.48, 53.89], [-10.57, 1.81, 52.95], [-8.41, 3.14, 52.04], [-10.57, 1.8, 50.22], [-8.41, 3.13, 49.3], [-8.41, 0.5, 48.38], [-8.41, 3.12, 46.55], [-8.41, 0.49, 45.63], [-10.57, 1.82, 44.71], [-8.41, 0.48, 42.89], [-10.57, 1.81, 41.96], [-8.41, 3.14, 41.04], [-10.57, 1.8, 39.22], [-8.39, 3.13, 38.3], [-8.39, 0.51, 37.35], [-8.36, 3.09, 35.52], [-8.26, 0.48, 34.61], [-10.5, 1.86, 33.73], [-6.24, 7.1, 57.35], [-6.24, 4.48, 56.66], [-8.41, 5.79, 55.66], [-6.24, 4.44, 53.89], [-8.41, 5.77, 52.95], [-6.24, 7.1, 52.04], [-8.41, 5.76, 50.22], [-6.24, 7.09, 49.3], [-6.24, 4.46, 48.38], [-6.24, 7.08, 46.55], [-6.24, 4.45, 45.63], [-8.41, 5.78, 44.71], [-6.24, 4.44, 42.89], [-8.41, 5.77, 41.96], [-6.24, 7.1, 41.04], [-8.41, 5.76, 39.22], [-6.23, 7.09, 38.39], [-6.24, 4.47, 37.39], [-6.22, 7.05, 35.79], [-6.23, 4.56, 34.57], [-8.53, 5.8, 33.83], [-10.57, 7.1, 57.35], [-10.57, 4.48, 56.66], [-12.74, 5.79, 55.66], [-10.57, 4.44, 53.89], [-12.74, 5.77, 52.95], [-10.57, 7.1, 52.04], [-12.74, 5.76, 50.22], [-10.57, 7.09, 49.3], [-10.57, 4.46, 48.38], [-10.57, 7.08, 46.55], [-10.57, 4.45, 45.63], [-12.74, 5.78, 44.71], [-10.57, 4.44, 42.89], [-12.74, 5.77, 41.96], [-10.57, 7.1, 41.04], [-12.74, 5.76, 39.22], [-10.57, 7.11, 38.31], [-10.57, 4.45, 37.38], [-10.57, 7.04, 35.53], [-10.58, 4.42, 34.73], [-12.75, 5.46, 33.5]], "relaxed_positions_A": [[-5.74, 1.83, 6.65], [-5.74, 6.09, 6.65], [-3.58, 1.98, 7.46], [-3.58, 5.93, 7.47], [-2.29, 7.91, 7.61], [-6.47, 0.0, 7.81], [-6.34, 3.96, 7.98], [-2.48, 3.96, 8.09], [-5.78, 0.0, 10.01], [-3.19, 7.92, 10.04], [-3.2, 3.96, 10.26], [-5.49, 3.96, 10.4], [-0.0, 1.95, 11.21], [-0.0, 5.96, 11.21], [-2.39, 2.12, 11.35], [-2.39, 5.8, 11.35], [-5.64, 1.84, 13.48], [-5.64, 6.08, 13.48], [-3.25, 2.0, 13.62], [-3.25, 5.91, 13.62], [-2.24, 0.0, 14.47], [-6.44, 0.0, 14.6], [-6.42, 3.96, 14.75], [-2.5, 3.96, 14.81], [-5.75, 0.0, 16.78], [-3.17, 0.0, 16.84], [-3.19, 3.96, 16.99], [-5.48, 3.96, 17.12], [-0.0, 1.95, 17.97], [-0.0, 5.96, 17.97], [-2.39, 2.12, 18.11], [-2.39, 5.8, 18.11], [-5.64, 1.84, 20.24], [-5.64, 6.08, 20.24], [-3.25, 2.0, 20.38], [-3.25, 5.91, 20.38], [-2.24, 0.0, 21.23], [-6.44, 0.0, 21.36], [-6.42, 3.96, 21.52], [-2.5, 3.96, 21.57], [-5.75, 0.0, 23.55], [-3.17, 0.0, 23.6], [-3.19, 3.96, 23.76], [-5.48, 3.96, 23.89], [-0.0, 1.95, 24.74], [-0.0, 5.96, 24.74], [-2.39, 2.12, 24.87], [-2.39, 5.8, 24.87], [-5.65, 1.82, 27.03], [-5.66, 6.05, 27.03], [-3.28, 2.01, 27.13], [-3.29, 5.95, 27.11], [-2.24, 0.01, 27.92], [-6.42, 7.89, 28.19], [-6.42, 3.94, 28.36], [-2.52, 3.99, 28.23], [-5.84, 7.86, 30.39], [-3.33, 7.89, 30.24], [-3.15, 4.0, 30.43], [-5.39, 3.68, 30.72], [-12.8, 2.12, 30.83], [-12.76, 0.23, 32.46], [-2.15, 2.08, 31.26], [-2.33, 5.85, 31.46], [-12.24, 1.83, 6.65], [-12.24, 6.09, 6.65], [-10.07, 1.98, 7.46], [-10.07, 5.93, 7.47], [-8.79, 7.91, 7.61], [-12.96, 0.0, 7.81], [-12.84, 3.96, 7.98], [-8.97, 3.96, 8.09], [-12.28, 0.0, 10.01], [-9.69, 7.92, 10.04], [-9.69, 3.96, 10.26], [-11.98, 3.96, 10.4], [-6.5, 1.95, 11.21], [-6.5, 5.96, 11.21], [-8.88, 2.12, 11.35], [-8.88, 5.8, 11.35], [-12.13, 1.84, 13.48], [-12.13, 6.08, 13.48], [-9.75, 2.0, 13.62], [-9.75, 5.91, 13.62], [-8.73, 0.0, 14.47], [-12.93, 0.0, 14.6], [-12.91, 3.96, 14.75], [-9.0, 3.96, 14.81], [-12.25, 0.0, 16.78], [-9.66, 0.0, 16.84], [-9.69, 3.96, 16.99], [-11.98, 3.96, 17.12], [-6.5, 1.95, 17.97], [-6.5, 5.96, 17.97], [-8.88, 2.12, 18.11], [-8.88, 5.8, 18.11], [-12.13, 1.84, 20.24], [-12.13, 6.08, 20.24], [-9.75, 2.0, 20.38], [-9.75, 5.91, 20.38], [-8.73, 0.0, 21.23], [-12.93, 0.0, 21.36], [-12.91, 3.96, 21.52], [-9.0, 3.96, 21.57], [-12.25, 0.0, 23.55], [-9.66, 0.0, 23.6], [-9.69, 3.96, 23.76], [-11.98, 3.96, 23.89], [-6.5, 1.95, 24.74], [-6.5, 5.96, 24.74], [-8.88, 2.12, 24.87], [-8.88, 5.8, 24.87], [-12.16, 1.89, 27.02], [-12.13, 6.1, 27.0], [-9.79, 1.96, 27.11], [-9.74, 5.88, 27.13], [-8.71, 7.9, 27.89], [-12.94, 0.02, 28.09], [-12.92, 4.02, 28.35], [-9.03, 3.91, 28.26], [-12.02, 7.86, 30.24], [-9.41, 0.13, 30.3], [-9.67, 3.99, 30.45], [-11.93, 4.26, 30.75], [-6.34, 5.22, 32.33], [-6.23, 7.46, 33.49], [-8.86, 2.23, 31.66], [-8.59, 5.81, 31.29], [-12.75, 3.15, 57.43], [-12.75, 0.52, 56.73], [-1.92, 1.84, 55.73], [-12.75, 0.48, 53.96], [-1.92, 1.81, 53.02], [-12.75, 3.15, 52.11], [-1.92, 1.8, 50.29], [-12.75, 3.13, 49.37], [-12.75, 0.51, 48.45], [-12.75, 3.12, 46.62], [-12.75, 0.5, 45.7], [-1.92, 1.83, 44.78], [-12.75, 0.48, 42.96], [-1.92, 1.81, 42.04], [-12.75, 3.15, 41.11], [-1.92, 1.8, 39.29], [-12.74, 3.11, 38.4], [-12.75, 0.49, 37.46], [-12.75, 3.15, 35.66], [-12.76, 0.47, 34.65], [-2.0, 1.86, 33.86], [-4.09, 3.15, 57.43], [-4.09, 0.52, 56.73], [-6.25, 1.84, 55.73], [-4.09, 0.48, 53.96], [-6.25, 1.81, 53.02], [-4.09, 3.15, 52.11], [-6.25, 1.8, 50.29], [-4.09, 3.13, 49.37], [-4.09, 0.51, 48.45], [-4.09, 3.12, 46.62], [-4.09, 0.5, 45.7], [-6.25, 1.83, 44.78], [-4.09, 0.48, 42.96], [-6.25, 1.81, 42.04], [-4.09, 3.15, 41.11], [-6.25, 1.8, 39.29], [-4.11, 3.13, 38.35], [-4.1, 0.53, 37.41], [-4.15, 3.14, 35.54], [-4.24, 0.48, 34.55], [-6.33, 2.15, 33.35], [-1.92, 7.11, 57.43], [-1.92, 4.48, 56.73], [-4.09, 5.79, 55.73], [-1.92, 4.44, 53.96], [-4.09, 5.77, 53.02], [-1.92, 7.1, 52.11], [-4.09, 5.76, 50.29], [-1.92, 7.09, 49.37], [-1.92, 4.47, 48.45], [-1.92, 7.08, 46.62], [-1.92, 4.45, 45.7], [-4.09, 5.78, 44.78], [-1.92, 4.44, 42.96], [-4.09, 5.77, 42.04], [-1.92, 7.1, 41.11], [-4.09, 5.76, 39.29], [-1.94, 7.11, 38.34], [-1.92, 4.44, 37.45], [-1.98, 7.01, 35.56], [-1.92, 4.41, 34.8], [-3.93, 5.78, 33.63], [-8.42, 3.15, 57.43], [-8.42, 0.52, 56.73], [-10.58, 1.84, 55.73], [-8.42, 0.48, 53.96], [-10.58, 1.81, 53.02], [-8.42, 3.15, 52.11], [-10.58, 1.8, 50.29], [-8.42, 3.13, 49.37], [-8.42, 0.51, 48.45], [-8.42, 3.12, 46.62], [-8.42, 0.5, 45.7], [-10.58, 1.83, 44.78], [-8.42, 0.48, 42.96], [-10.58, 1.81, 42.04], [-8.42, 3.15, 41.11], [-10.58, 1.8, 39.29], [-8.4, 3.13, 38.34], [-8.41, 0.51, 37.43], [-8.39, 3.11, 35.57], [-8.27, 0.46, 34.65], [-10.51, 1.86, 33.75], [-6.25, 7.11, 57.43], [-6.25, 4.48, 56.73], [-8.42, 5.79, 55.73], [-6.25, 4.44, 53.96], [-8.42, 5.77, 53.02], [-6.25, 7.1, 52.11], [-8.42, 5.76, 50.29], [-6.25, 7.09, 49.37], [-6.25, 4.47, 48.45], [-6.25, 7.08, 46.62], [-6.25, 4.45, 45.7], [-8.42, 5.78, 44.78], [-6.25, 4.44, 42.96], [-8.42, 5.77, 42.04], [-6.25, 7.1, 41.11], [-8.42, 5.76, 39.29], [-6.25, 7.09, 38.46], [-6.25, 4.47, 37.47], [-6.24, 7.04, 35.88], [-6.24, 4.58, 34.59], [-8.55, 5.78, 33.88], [-10.58, 7.11, 57.43], [-10.58, 4.48, 56.73], [-12.75, 5.79, 55.73], [-10.58, 4.44, 53.96], [-12.75, 5.77, 53.02], [-10.58, 7.1, 52.11], [-12.75, 5.76, 50.29], [-10.58, 7.09, 49.37], [-10.58, 4.47, 48.45], [-10.58, 7.08, 46.62], [-10.58, 4.45, 45.7], [-12.75, 5.78, 44.78], [-10.58, 4.44, 42.96], [-12.75, 5.77, 42.04], [-10.58, 7.1, 41.11], [-12.75, 5.76, 39.29], [-10.58, 7.11, 38.35], [-10.59, 4.46, 37.43], [-10.58, 7.05, 35.57], [-10.61, 4.42, 34.76], [-12.78, 5.52, 33.63]], "largest_force_eV_per_A": 0.023}, "notes_on_the_results": {"warnings": ["The joined cell has rearranged, moving an atom of Cu in Cu₂MgSiSe₄ by 3.4 Å, and another search could end elsewhere.", "The crystals have begun to react or mix, and the values include that. These atoms have lost at least half of their shortest bonds to their own crystal, and are bonded to the other: 1 Cu of Cu₂MgSiSe₄ (from Se to Si) and 1 Cu of Cu₂MgSiSe₄ (from Se to Mg)."]}, "run_times": ["structure search with the learned potential PET-MAD and D3 (254 atoms): 464 s on 16 vCPUs (AMD EPYC).", "r²SCAN+rVV10 potentials and edges of a bulk crystal in our DFT code, 2 runs (3 to 16 atoms): 5 to 14 s each on 16 vCPUs (AMD EPYC).", "HSE06 band edges of a bulk crystal in our DFT code, 2 runs (3 to 16 atoms): 7 to 12 s each on 16 vCPUs (AMD EPYC, Intel Xeon).", "r²SCAN+rVV10 relaxation of a slab in our DFT code, 3 runs (126 to 254 atoms): 82 to 1,225 s each on 16 vCPUs (AMD EPYC).", "r²SCAN+rVV10 single point of a slab in our DFT code, 3 runs (126 to 254 atoms): 82 to 880 s each on 16 vCPUs (AMD EPYC, Intel Xeon)."]}